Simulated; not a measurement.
{"property": "segregation of a dopant, solute or vacancy to a planar fault", "host": "Al", "host_structure": "fcc", "fault": "coherent twin boundary on (1 1 1)", "guest": "interstitial He", "series": ["Interstitials at the coherent twin boundary on (1 1 1) in fcc Al"], "definition": "A segregation energy is that of the cell with the guest at a site, less that with it at the reference, 8.1 Å from the fault's middle. A negative one means that the fault binds the guest.", "method": "r²SCAN in VASP 6.6.1, with plane waves and PAW, in a fixed periodic cell of 192 sites, in which the faults lie 18 Å apart and the guest 9.8 Å from its images. The learned potential PET-MAD, which knows no charge, relaxed 10 starts, in the empty spheres near the fault and far from it. r²SCAN relaxed every atom from 6 starts, among them the potential's lowest forms, with no shake to break a start's symmetry. It took the PAW files Al and He, and our own optimiser moved the atoms. Any Bader charges are critic2's, on VASP's grid, and any moments are within the PAW spheres. The plane waves had a cutoff of 520 eV, with Gaussian smearing of 0.2 eV, and energies are taken to zero width. It was relaxed on 4×4×1 k-points, and its energy is on 10×10×2. Each final structure was run with and without spin, on the coarser mesh, and the lower state kept. PBEsol and RPBE repeated the main sites as single points on r²SCAN's structures, at 520 and 520 eV. The structures were scaled by 1.007 for PBEsol and 1.018 for RPBE, which brings the pure host to that functional's own volume. There is no spin–orbit coupling, and no vibration or temperature. Neighbours are listed out to 3.44 Å, or to 1.22 times the nearest one's distance if that is more. The clean fault's and the perfect crystal's values are from smaller cells, with their own meshes and cutoffs.", "known_errors": "These segregation energies haven't been checked against measurements. Wider or longer cells, or denser k-meshes, moved the energies of ten substitutional solutes in nonmagnetic elemental metals by 0.005 eV (5%) on average, and at most by 0.02. Larger cells weren't tried in compounds. A search with three times the starts and no symmetry changed one of 13 cases drawn at random, none of them an interstitial, by over 0.01 eV. That was Ni in TiN, by 0.06, which can leave its site in several directions. A metal's expansion is an estimate, corrected by the finer mesh's stress and a guessed stiffness, and can differ by 0.05 Å from its relaxed structure's. Any checks and tests that are quoted were made in another program, our DFT code, on like cells. On six nonmagnetic solutes in metals, the two programs' segregation energies differed on average by 0.005 eV (6%) in r²SCAN, and 0.006 (9%) in PBEsol and RPBE.", "segregation_energy_on_the_lowest_site_found_in_the_fault's_own_layers_eV": {"r2SCAN": -0.24, "PBEsol": -0.177, "RPBE": -0.21}, "agreement": "The methods agree on the sign. They span 0.063, or 30% of their mean size.", "sites": [{"height_ang": -0.03, "segregation_energy_eV": {"r2SCAN": -0.24, "PBEsol": -0.177, "RPBE": -0.21}, "r2SCAN": {"neighbours_ang": "3 Al at 2.002, 3 Al at 2.806, 3 Al at 2.845, 3 Al at 3.177", "bader_charge_e": -0.2, "segregation_on_the_coarser_mesh_eV": -0.221}}, {"height_ang": -1.12, "segregation_energy_eV": {"r2SCAN": -0.05}, "r2SCAN": {"neighbours_ang": "1 Al at 1.773, 2 Al at 2.246, 1 Al at 2.262, 2 Al at 3.012, 2 Al at 3.031, 2 Al at 3.049, 1 Al at 3.379, 2 Al at 3.413, 1 Al at 3.435", "bader_charge_e": -0.2, "segregation_on_the_coarser_mesh_eV": -0.038}}, {"height_ang": -1.5, "segregation_energy_eV": {"r2SCAN": 0.03}, "r2SCAN": {"neighbours_ang": "1 Al at 2.003, 3 Al at 2.187, 6 Al at 3.162, 3 Al at 3.275", "bader_charge_e": -0.2, "segregation_on_the_coarser_mesh_eV": 0.054}}, {"height_ang": -3.83, "segregation_energy_eV": {"r2SCAN": 0.041}, "r2SCAN": {"neighbours_ang": "1 Al at 2.011, 1 Al at 2.169, 2 Al at 2.175, 2 Al at 3.155, 2 Al at 3.160, 2 Al at 3.166, 2 Al at 3.275, 1 Al at 3.286", "bader_charge_e": -0.2, "segregation_on_the_coarser_mesh_eV": 0.048}}, {"height_ang": -6.2, "segregation_energy_eV": {"r2SCAN": 0.09}, "r2SCAN": {"neighbours_ang": "1 Al at 2.041, 3 Al at 2.156, 6 Al at 3.198, 3 Al at 3.262, 3 Al at 3.438", "bader_charge_e": -0.2, "segregation_on_the_coarser_mesh_eV": 0.128}}, {"height_ang": -8.05, "role": "the reference", "stands_at_eV": 0.0, "r2SCAN": {"neighbours_ang": "1 Al at 2.156, 2 Al at 2.198, 2 Al at 2.206, 1 Al at 2.246, 1 Al at 3.352, 2 Al at 3.361, 1 Al at 3.411", "bader_charge_e": -0.3}}], "relaxation_volume_at_the_reference_from_the_cell's_pressure_r2SCAN_ang3": 12.6, "clean_fault_r2SCAN": {"energy_mJ_per_m2": 64.7, "expansion_along_the_normal_ang": 0.02, "volume_for_each_site_ang3": 15.91}, "perfect_crystal_r2SCAN": {"space_group": "Fm-3m (225)", "unstrained_cell_to_which_the_indices_refer": {"a_ang": 3.989, "b_ang": 3.989, "c_ang": 3.989, "alpha": 90.0, "beta": 90.0, "gamma": 90.0}, "bulk_modulus_at_fixed_shape_and_sites_GPa": 93}, "structures_r2SCAN": {"about": "The atoms are those nearest the guest, in Å from it, with z along the fault's normal.", "cell_ang": [[8.462, -4.885, 0.0], [0.0, 9.771, 0.0], [0.0, 0.0, 36.941]], "at_a_height_of_-0.03_ang": ["He 0.000 0.000 0.000", "Al -1.734 -1.001 0.036", "Al 0.000 2.002 0.036", "Al 1.734 -1.001 0.036", "Al -1.405 0.811 -2.289", "Al 0.000 -1.623 -2.289", "Al 1.405 0.811 -2.289", "Al -1.403 0.810 2.338", "Al 0.000 -1.620 2.338", "Al 1.403 0.810 2.338", "Al 2.751 1.588 0.026", "Al 0.000 -3.176 0.026", "Al -2.751 1.588 0.026", "Al -2.865 -1.654 -2.346", "Al 2.865 -1.654 -2.346", "Al 0.000 3.308 -2.346", "Al -2.869 -1.656 2.408", "Al 2.869 -1.656 2.408", "Al 0.000 3.312 2.408", "Al -1.416 4.193 0.028", "Al 2.923 -3.323 0.028", "Al 0.000 0.000 -4.611", "Al 0.000 0.000 4.661", "Al 4.214 0.797 -2.317", "Al -2.797 3.251 -2.317", "Al -1.417 -4.048 -2.317", "Al 1.417 -4.048 -2.317", "Al 2.797 3.251 -2.317", "Al -4.214 0.797 -2.317", "Al 4.212 0.796 2.371"], "at_the_reference": ["He 0.000 0.000 0.000", "Al -1.511 0.872 1.267", "Al -1.482 -0.935 -1.327", "Al 0.068 1.751 -1.327", "Al 1.615 0.853 1.237", "Al 0.068 -1.825 1.237", "Al 1.587 -0.917 -1.298", "Al -2.717 1.569 -1.181", "Al -2.717 -1.636 1.110", "Al 0.059 3.171 1.110", "Al 0.057 -0.033 3.410", "Al 2.848 1.576 -1.190", "Al 0.059 -3.254 -1.190", "Al 2.848 -1.644 1.119", "Al 0.058 -0.033 -3.491", "Al -4.215 0.798 1.130", "Al -2.798 3.252 1.130", "Al -1.355 4.073 -1.202", "Al -4.205 -0.863 -1.202", "Al -2.789 -0.041 3.487", "Al -1.359 2.436 3.487", "Al 1.476 2.429 3.476", "Al -1.366 -2.493 3.476", "Al -2.785 -0.029 -3.548", "Al -1.368 2.426 -3.548", "Al 2.901 -0.039 3.479", "Al 1.484 -2.492 3.479", "Al 1.470 -4.149 1.129", "Al 1.487 2.426 -3.551", "Al -1.357 -2.501 -3.551"]}, "run_times": ["r²SCAN relaxation of the perfect crystal, in VASP (1 atoms): 258 s on 16 vCPUs (AMD EPYC).", "r²SCAN relaxation of a fault, with single points of it and of the perfect crystal, in VASP (16 atoms): 1,008 s on 32 vCPUs (AMD EPYC).", "a search of a guest's sites and forms on the learned potential PET-MAD (192 atoms): 58 s on 16 vCPUs (AMD EPYC).", "r²SCAN runs of the wide cell without a guest, in VASP, 2 runs (192 atoms): 6,340 to 8,689 s each on 32 vCPUs (AMD EPYC).", "r²SCAN relaxation and single point of a guest at one site, in VASP, 6 runs (193 atoms): 11,040 to 45,977 s each on 32 vCPUs (AMD EPYC).", "PBEsol search for the perfect crystal's volume, in VASP (1 atoms): 50 s on 16 vCPUs (AMD EPYC).", "PBEsol single points on r²SCAN's structures, in VASP, 2 runs (193 atoms): 9,770 to 11,814 s each on 32 vCPUs (AMD EPYC, Intel Xeon).", "RPBE search for the perfect crystal's volume, in VASP (1 atoms): 55 s on 16 vCPUs (AMD EPYC).", "RPBE single points on r²SCAN's structures, in VASP, 2 runs (193 atoms): 6,858 to 15,897 s each on 32 vCPUs (AMD EPYC, Intel Xeon)."]}